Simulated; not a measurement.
{"series": "Adsorption of pyridine on bare HfO₂, beyond DFT", "what_changes": "its form and face", "about": "These values are gathered from the members' own records, and the series may have further members that aren't given here. A pair of members is compared in the methods that have both. The methods disagree on it if two put it in opposite orders, each by more than any stated margin, and it's otherwise too close to tell if one is within that margin. Signs are counted likewise. A percentage is null where the mean size is within the margin. Agreement between methods doesn't show that they're right.", "quantities": [{"quantity": "adsorption energy, in eV", "methods_and_checks": ["Plane-wave PAW DFT, with one adsorbate in a periodic slab's cell. A learned potential proposed the poses, r²SCAN+rVV10 relaxed the best, and the other functionals took its lowest structure, which they relaxed again on metals and left as it was elsewhere, so another form may be lower in them. Each value is for the lowest structure found in which the adsorbate stays whole, counted from the clean slab and the free adsorbate, and is negative for binding. A member that reacted in every start, or in effect in its lowest structure, is missing. Reactions weren't searched for and no barrier was calculated, so a member with no remark on a lower product may be only metastable too. Members can also differ in their cell, as each one's coverage shows, and unlike surfaces in their slab's thickness and in how fully they're ended. The methods beyond DFT are single points on r²SCAN+rVV10's structures. The RPA takes the whole slab and PBEsol's orbitals, and rSE adds renormalised single excitations. A CCSD(T)-corrected value is RPA+rSE's on the slab, or failing that r²SCAN+rVV10's, plus CCSD(T)'s difference from it on a capped cluster."], "members": [{"member": "bare monoclinic HfO₂(-111)", "note": "0.8 per nm²; N bonded to the surface's Hf at 2.37 Å; in RPA+rSE its class is unchecked against measurements", "RPA+rSE": -1.55, "RPA": -1.38, "r²SCAN+rVV10": -1.52, "rev-vdW-DF2": -1.34, "RPBE-D3": -1.29, "HSE06-D3": -1.56, "ωB97M-V": -1.55}, {"member": "bare monoclinic HfO₂(001)", "note": "0.9 per nm²; N bonded to the surface's Hf at 2.28 Å, with 1 Hf–O bond of the slab opened; counted from a metastable form of the clean slab; in RPA+rSE its class is unchecked against measurements", "RPA+rSE": -2.13, "RPA": -2.09, "r²SCAN+rVV10": -2.17, "rev-vdW-DF2": -1.86, "RPBE-D3": -1.71, "HSE06-D3": -2.26, "ωB97M-V": -2.18}], "agreement": {"margin": 0.05, "all methods": {"on_each_member's_sign": {"agree": 2, "disagree": 0}, "on_each_pair's_order": {"agree": 1, "disagree": 0}}, "RPA against RPA+rSE": {"on_each_member's_sign": {"agree": 2, "disagree": 0}, "on_each_pair's_order": {"agree": 1, "disagree": 0}, "mean_difference": 0.105, "mean_absolute_difference_as_percent_of_the_mean_size": 5.7, "mean_absolute_difference_in_changes_between_members_as_percent_of_their_mean_size": 22.4}, "r²SCAN+rVV10 against RPA+rSE": {"on_each_member's_sign": {"agree": 2, "disagree": 0}, "on_each_pair's_order": {"agree": 1, "disagree": 0}, "mean_difference": -0.005, "mean_absolute_difference_as_percent_of_the_mean_size": 1.9, "mean_absolute_difference_in_changes_between_members_as_percent_of_their_mean_size": 12.1}, "rev-vdW-DF2 against RPA+rSE": {"on_each_member's_sign": {"agree": 2, "disagree": 0}, "on_each_pair's_order": {"agree": 1, "disagree": 0}, "mean_difference": 0.24, "mean_absolute_difference_as_percent_of_the_mean_size": 13.0, "mean_absolute_difference_in_changes_between_members_as_percent_of_their_mean_size": 10.3}, "RPBE-D3 against RPA+rSE": {"on_each_member's_sign": {"agree": 2, "disagree": 0}, "on_each_pair's_order": {"agree": 1, "disagree": 0}, "mean_difference": 0.34, "mean_absolute_difference_as_percent_of_the_mean_size": 18.5, "mean_absolute_difference_in_changes_between_members_as_percent_of_their_mean_size": 27.6}, "HSE06-D3 against RPA+rSE": {"on_each_member's_sign": {"agree": 2, "disagree": 0}, "on_each_pair's_order": {"agree": 1, "disagree": 0}, "mean_difference": -0.07, "mean_absolute_difference_as_percent_of_the_mean_size": 3.8, "mean_absolute_difference_in_changes_between_members_as_percent_of_their_mean_size": 20.7}, "ωB97M-V against RPA+rSE": {"on_each_member's_sign": {"agree": 2, "disagree": 0}, "on_each_pair's_order": {"agree": 1, "disagree": 0}, "mean_difference": -0.025, "mean_absolute_difference_as_percent_of_the_mean_size": 1.4, "mean_absolute_difference_in_changes_between_members_as_percent_of_their_mean_size": 8.6}}}]}